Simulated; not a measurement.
{"material": "Fm-3m SrS(100) on F-43m GaSb(100)", "family": "junctions of semiconductors and insulators", "design": {"substrate": "GaSb", "film": "SrS", "fit": 1}, "method": "One abrupt interface between two stoichiometric slabs in vacuum, at 0 K, with the film strained to the substrate. Indices are on the axes of each space group's standard setting. Each crystal was relaxed beforehand in r²SCAN+rVV10 in VASP. The learned potential PET-MAD ranked its faces and endings, and with D3 chose the arrangement, and but for magnetic metals and some other magnets set the film's thinning and inner displacements and each slab's far face, which DFT holds as they are. r²SCAN+rVV10 in our DFT code (PAW, 480 eV, dipole correction) relaxed up to 6 Å on each side of the interface, and the same atoms of each slab alone, for up to three pairs of endings. The values are those of the pair with the highest work of separation less the cost of its two cuts, which is the potential's less what the bare slabs gain in DFT. Band edges are those of the unstrained bulk crystals in HSE06, plus any spin–orbit shift from r²SCAN in VASP, lined up by the atoms' potentials in each slab's middle, and followed to the interface along any field there.", "check_against_measurements": {"summary": "The valence offsets were compared with published measurements on 103 pairs, whatever face was measured, and the conduction offsets on 40, many of them derived from measured gaps. They were 0.91 and 0.93 eV off (root mean square). Half of the valence offsets were within 0.38 eV, but 19 missed by over 1 eV, and the worst by 3.9 eV. Sorted afterwards, those with a face that is said to be made neutral by a partly filled plane, or with a warning of a field, did no better than predicting no change, and those with a gap of over 6 eV were about 1.2 eV off. The work and the dipole are unchecked. About a fifth of the library was added after this comparison: most of its magnets, ordered alloys and semimetals, every crystal of over 24 atoms, and those with Pr, Nd or a noble gas.", "properties": {"valence offset": {"bar": "missed, with a mean error in a change of 0.92 eV, against a bar of 0.35 and 1.76 for predicting no change", "least_change_taken_as_resolved": "0.95 eV"}, "conduction offset": {"bar": "missed, with a mean error in a change of 0.70 eV, against a bar of 0.35 and 1.42 for predicting no change", "least_change_taken_as_resolved": "0.95 eV"}}}, "known_limit": "Our DFT code often warns that a k-mesh, which is shifted off Γ, lacks the crystal's symmetry. For 107 bulk crystals with that warning, the HSE06 gaps were within 0.1 eV of VASP's. Its effect on the slabs is untested.", "warnings": ["Nothing tests how far the two crystals would react in time, or whether this interface could be grown. Other faces, endings or oxygen contents can give very different values."], "caution": "Some of these results are doubtful; see the notes after them.", "substrate": {"formula": "GaSb", "space_group": "F-43m", "lattice_lengths_A": [6.11, 6.11, 6.11], "face": "(100)", "cells_in_the_ending": 2, "outer_planes_before_relaxing": "Ga, Sb₂ at 1.5 Å", "on_the_relaxed_bare_face": "each element's outermost atom lies at a depth of 0.0 Å for Ga and 0.1 Å for Sb", "hse06_gap_eV": 0.61, "r2scan_rvv10_gap_without_spin_orbit_coupling_eV": 0.49, "spin_orbit_coupling_included": true, "bare_ionisation_energy_eV": 4.34, "bare_electron_affinity_eV": 3.72}, "film": {"formula": "SrS", "space_group": "Fm-3m", "lattice_lengths_A": [6.025, 6.025, 6.025], "face": "(100)", "cells_in_the_ending": 1, "outer_planes_before_relaxing": "SrS, SrS at 3.0 Å", "on_the_relaxed_bare_face": "each element's outermost atom lies at a depth of 0.0 Å for S and 0.0 Å for Sr", "note": "The lattice lengths are the unstrained crystal's, and the bare levels the strained film's.", "hse06_gap_eV": 3.42, "r2scan_rvv10_gap_without_spin_orbit_coupling_eV": 2.86, "spin_orbit_coupling_included": true, "bare_ionisation_energy_eV": 5.2, "bare_electron_affinity_eV": 1.78}, "fit": "2 cells of SrS(100) on 2 of GaSb(100), with [010] along [001], in 37.3 Å² and 56 atoms; the film is strained by +1.4% and +1.4% in the plane and −0.2% along its normal", "values": {"valence_offset_eV": -2.58, "conduction_offset_eV": 0.22, "work_of_separation_J_per_m2": 0.65, "shortest_distance_across_A": 2.46, "interface_dipole_eV": -1.72, "alignment": "straddling (type I), with the lower conduction edge in GaSb and the higher valence edge in GaSb"}, "standard_errors": {}, "definitions": {"valence_offset_eV": "The film's valence edge less the substrate's.", "conduction_offset_eV": "The film's conduction edge less the substrate's.", "work_of_separation_J_per_m2": "The energy to part the interface into two relaxed slabs, with the film still strained.", "shortest_distance_across_A": "The shortest distance between an atom of the substrate and one of the film.", "interface_dipole_eV": "How far joining raises the film's levels against the substrate's, from where a common vacuum level puts them."}, "search": ["the learned potential PET-MAD, with D3's dispersion, relaxed 32 placings of 2 pairs of endings, and has a work of separation of 0.64 J/m² for this one", "GaSb(100) is made neutral by a partly filled outer plane, and ends, before relaxing and in 2 cells of its face, in Ga, Sb₂ at 1.5 Å", "SrS ends, before relaxing and in one cell of its face, in SrS, SrS at 3.0 Å"], "other_endings": ["in the same DFT with GaSb ending in Sb, Ga₂ at 1.5 Å, which ranks 0.57 J/m² behind: valence offset −0.82 eV, conduction offset +1.98 eV, dipole −0.57 eV and work of separation 0.31 J/m², with a bare ionisation energy of 4.94 eV for GaSb and S–Sb nearest across (its joined cell's furthest atom, of Ga, moved 0.63 Å; less sure, for next to no gap in the joined cell and states deep in a bare slab's gap)"], "bonding": "shortest distance across 2.46 Å (S–Ga, the film's atom first); contacts within 1.17 times their covalent radii and 0.7 Å of both atoms' shortest: S–Ga 2.7 per nm² at 2.46 Å, Sr–Sb 5.4 per nm² at 3.40 Å", "structure": {"cell_A": [[4.32, 4.32, 0.0], [-4.32, 4.32, 0.0], [0.0, 0.0, 53.76]], "symbols": "Ga Sb Sb Ga Ga Sb Sb Ga Ga Sb Sb Ga Ga Sb Sb Ga Ga Sb Sb Ga Ga Sb Sb Ga Ga Sb Sb Ga Ga Sb Sb Ga Sr S Sr S Sr S Sr S Sr S Sr S Sr S Sr S Sr S Sr S Sr S Sr S", "substrate_atoms": 32, "positions_from_the_learned_potential_A": [[-4.31, 4.32, 6.95], [1.84, 4.32, 7.07], [-1.82, 4.32, 7.07], [2.16, 2.16, 8.67], [2.16, 6.48, 8.68], [0.0, 2.15, 10.25], [-0.0, 6.49, 10.25], [-0.0, 0.0, 11.77], [-0.0, 4.32, 11.77], [2.16, 4.32, 13.29], [-2.16, 4.32, 13.29], [2.16, 2.16, 14.82], [2.16, 6.48, 14.82], [-0.0, 2.16, 16.35], [-0.0, 6.48, 16.35], [0.0, 0.0, 17.88], [0.0, 4.32, 17.88], [2.16, 4.32, 19.4], [-2.16, 4.32, 19.4], [2.16, 2.16, 20.93], [-2.16, 2.16, 20.93], [0.0, 2.16, 22.46], [-0.0, 6.48, 22.46], [0.0, 0.0, 23.99], [0.0, 4.32, 23.99], [2.15, 4.32, 25.52], [-2.15, 4.32, 25.48], [-2.1, 6.45, 27.04], [-2.1, 2.19, 27.05], [0.04, 1.85, 28.61], [0.03, 6.78, 28.61], [0.36, 4.31, 29.37], [-3.15, 4.31, 46.76], [-0.99, 6.47, 46.81], [-0.99, 2.15, 43.84], [-3.15, 4.31, 43.82], [-3.15, 4.31, 40.83], [-0.99, 2.15, 40.83], [-0.99, 2.15, 37.82], [-3.15, 4.31, 37.82], [-3.13, 4.31, 34.84], [-0.99, 2.13, 34.81], [-1.0, 2.1, 31.83], [-3.08, 4.31, 31.97], [1.17, 4.31, 46.76], [-0.99, 2.15, 46.81], [-0.99, 6.47, 43.84], [1.17, 4.31, 43.82], [1.17, 4.31, 40.83], [-0.99, 6.47, 40.83], [-0.99, 6.47, 37.82], [1.17, 4.31, 37.82], [1.15, 4.31, 34.84], [-0.99, 6.49, 34.81], [-1.01, 6.52, 31.83], [1.11, 4.31, 31.69]], "relaxed_positions_A": [[-4.31, 4.32, 6.95], [1.84, 4.32, 7.07], [-1.82, 4.32, 7.07], [2.16, 2.16, 8.67], [2.16, 6.48, 8.68], [0.0, 2.15, 10.25], [-0.0, 6.49, 10.25], [0.0, 0.0, 11.77], [0.0, 4.32, 11.77], [2.16, 4.32, 13.29], [-2.16, 4.32, 13.29], [2.16, 2.16, 14.82], [2.16, 6.48, 14.82], [0.0, 2.16, 16.35], [0.0, 6.48, 16.35], [0.0, 0.0, 17.88], [0.0, 4.32, 17.88], [2.16, 4.32, 19.4], [-2.16, 4.32, 19.4], [2.16, 2.16, 20.93], [-2.16, 2.16, 20.93], [0.0, 2.16, 22.46], [0.0, 6.48, 22.46], [0.0, 0.0, 23.99], [0.0, 4.32, 23.99], [2.15, 4.32, 25.52], [-2.15, 4.32, 25.49], [-2.1, 6.45, 27.03], [-2.1, 2.18, 27.03], [0.03, 1.86, 28.61], [0.03, 6.76, 28.61], [0.36, 4.31, 29.37], [-3.14, 4.31, 46.77], [-0.98, 6.47, 46.82], [-0.98, 2.15, 43.85], [-3.14, 4.31, 43.84], [-3.15, 4.31, 40.84], [-0.99, 2.15, 40.84], [-0.99, 2.15, 37.84], [-3.15, 4.31, 37.84], [-3.13, 4.31, 34.85], [-0.99, 2.13, 34.84], [-1.0, 2.1, 31.84], [-3.07, 4.31, 31.98], [1.18, 4.31, 46.77], [-0.98, 2.15, 46.82], [-0.98, 6.48, 43.85], [1.18, 4.31, 43.84], [1.17, 4.31, 40.84], [-0.99, 6.47, 40.84], [-0.99, 6.47, 37.84], [1.17, 4.31, 37.84], [1.15, 4.31, 34.85], [-0.99, 6.49, 34.84], [-1.0, 6.52, 31.84], [1.13, 4.31, 31.71]], "largest_force_eV_per_A": 0.02}, "notes_on_the_results": {"warnings": ["GaSb's bare levels, and so the dipole, are those of its partly filled plane, and may be far from a real surface's. So may the line-up, where the crystals hardly bond.", "Alone, the slab of GaSb has rearranged, moving an atom of Ga by 1.3 Å. Its bare levels are that slab's, and the work is measured against it."]}, "run_times": ["structure search with the learned potential PET-MAD and D3 (56 atoms): 103 s on 16 vCPUs (AMD EPYC).", "r²SCAN+rVV10 potentials and edges of a bulk crystal in our DFT code, 2 runs (2 atoms): 4 s each on 16 vCPUs (AMD EPYC).", "HSE06 band edges of a bulk crystal in our DFT code, 2 runs (2 atoms): 4 to 8 s each on 16 vCPUs (AMD EPYC).", "r²SCAN+rVV10 relaxation of a slab in our DFT code, 5 runs (24 to 56 atoms): 17 to 195 s each on 16 vCPUs (AMD EPYC).", "r²SCAN+rVV10 single point of a slab in our DFT code, 5 runs (24 to 56 atoms): 17 to 76 s each on 16 vCPUs (AMD EPYC)."]}